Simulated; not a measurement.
{"material": "I4/mcm Ta₂B(001) on Pm-3m SrZrO₃(100)", "family": "metals on semiconductors and insulators", "design": {"substrate": "SrZrO3 Pm-3m", "film": "Ta2B", "fit": 1}, "method": "One abrupt interface between two stoichiometric slabs in vacuum, at 0 K, with the film strained to the substrate. Indices are on the axes of each space group's standard setting. Each crystal was relaxed beforehand in r²SCAN+rVV10 in VASP. The learned potential PET-MAD ranked its faces and endings, and with D3 chose the arrangement, and but for magnetic metals and some other magnets set the film's thinning and inner displacements and each slab's far face, which DFT holds as they are. r²SCAN+rVV10 in our DFT code (PAW, 480 eV, dipole correction) relaxed up to 6 Å on each side of the interface, and the same atoms of each slab alone, for up to three pairs of endings. The values are those of the pair with the highest work of separation less the cost of its two cuts, which is the potential's less what the bare slabs gain in DFT. Band edges are those of the unstrained bulk crystals in HSE06, plus any spin–orbit shift from r²SCAN in VASP, lined up by the atoms' potentials in each slab's middle, and followed to the interface along any field there.", "check_against_measurements": {"summary": "The barriers were compared with published measurements on 249 pairs, whatever face was measured and with a pair's two barriers related by its measured gap, and were 0.45 eV off for electrons and 0.53 for holes (root mean square), with the largest misses on wide gaps. Their differences between two substrates under one metal beat predicting none, though for electrons only narrowly without the gaps of over 5 eV, but those between two metals on one substrate didn't: they were 0.44 eV off against 0.38, though 70% of those measured at 0.2 eV or more had the right sign. The works were compared with those of 62 pairs, mostly from liquid drops on ceramics or glass and then raised by 28% (the median by which the solid metals' calculated surface energies exceed their liquids' measured surface tensions), and were 0.76 J/m² too high on average, most of all on nitrides, SiC and diamond, and their differences were worse than predicting none (1.04 against 0.54 J/m²). The dipole is unchecked. Where two metals' barriers were calculated to differ by 0.65 eV or more, the measured difference was typically a third of that, so a ranking of metals is the calculation's, and may not hold in real contacts. The 25 electron barriers that were calculated at 0.6 eV or less, with 1.5 eV or more for holes, were 0.5 eV too low on average. About a fifth of the library was added after this comparison: most of its magnets, ordered alloys and semimetals, every crystal of over 24 atoms, and those with Pr, Nd or a noble gas. Eleven electron barriers with those metals, seven of them Cr's, were then 0.77 eV off, or 0.43 without Cr on BN, which was 2.2 eV too low. Three more were stopped unfinished.", "properties": {"electron barrier": {"bar": "missed, with an error in a change of substrate of 0.63 eV, against a bar of 0.40 and 1.31 for predicting no change", "least_change_taken_as_resolved": "0.65 eV"}, "hole barrier": {"bar": "missed, with an error in a change of substrate of 0.80 eV, against a bar of 0.40 and 1.71 for predicting no change", "least_change_taken_as_resolved": "0.8 eV"}}, "failed": {"a barrier's change between two metals on one substrate": "an error of 0.44 eV, against a bar of 0.40 and 0.38 for predicting no change", "work of separation": "an error in a change of 1.04 J/m², against a bar of 0.45 and 0.54 for predicting no change"}}, "known_limit": "Against measurements of liquid metals on crystals with a gap, this method's works of separation did worse than predicting no change. They are those of ideal, clean faces, and can be many times the measured ones, above all on diamond, SiC and nitrides.", "warnings": ["Nothing tests how far the two crystals would react in time, or whether this interface could be grown. Other faces, endings or oxygen contents can give very different values."], "substrate": {"formula": "SrZrO3", "space_group": "Pm-3m", "lattice_lengths_A": [4.14, 4.14, 4.14], "face": "(100)", "cells_in_the_ending": 1, "outer_planes_before_relaxing": "ZrO₂, SrO at 2.1 Å", "on_the_relaxed_bare_face": "each element's outermost atom lies at a depth of 0.0 Å for O, 0.3 Å for Zr and 2.1 Å for Sr", "hse06_gap_eV": 4.85, "r2scan_rvv10_gap_without_spin_orbit_coupling_eV": 3.9, "spin_orbit_coupling_included": true, "bare_ionisation_energy_eV": 5.91, "bare_electron_affinity_eV": 1.06}, "film": {"formula": "Ta2B", "space_group": "I4/mcm", "lattice_lengths_A": [5.768, 5.768, 4.861], "face": "(001)", "cells_in_the_ending": 1, "outer_planes_before_relaxing": "Ta₄, B₂ at 1.2 Å, Ta₄ at 2.4 Å", "on_the_relaxed_bare_face": "each element's outermost atom lies at a depth of 0.0 Å for Ta and 1.1 Å for B", "note": "The lattice lengths are the unstrained crystal's, and the bare levels the strained film's.", "bare_work_function_eV": 4.95}, "fit": "1 cell of Ta₂B(001) on 2 of SrZrO₃(100), with [100] along [011], in 34.3 Å² and 80 atoms; the film is strained by +1.5% and +1.5% in the plane and −1.1% along its normal", "values": {"electron_barrier_eV": 1.38, "hole_barrier_eV": 3.46, "work_of_separation_J_per_m2": 2.5, "shortest_distance_across_A": 2.12, "interface_dipole_eV": 2.5}, "standard_errors": {}, "definitions": {"electron_barrier_eV": "The substrate's conduction edge less the Fermi level.", "hole_barrier_eV": "The Fermi level less the substrate's valence edge.", "work_of_separation_J_per_m2": "The energy to part the interface into two relaxed slabs, with the film still strained.", "shortest_distance_across_A": "The shortest distance between an atom of the substrate and one of the film.", "interface_dipole_eV": "How far joining raises the film's levels against the substrate's, from where a common vacuum level puts them."}, "search": ["the learned potential PET-MAD, with D3's dispersion, relaxed 48 placings of 6 pairs of endings, and has a work of separation of 3.10 J/m² for this one", "SrZrO₃ ends, before relaxing and in one cell of its face, in ZrO₂, SrO at 2.1 Å", "Ta₂B ends, before relaxing and in one cell of its face, in Ta₄, B₂ at 1.2 Å, Ta₄ at 2.4 Å"], "other_endings": ["in the same DFT with Ta₂B ending in B, Ta₄ at 1.2 Å, B₂ at 2.4 Å (the cut goes through a plane of B₂, and leaves it partly filled, with B), which ranks 0.27 J/m² behind: electron barrier 1.46 eV, hole barrier 3.39 eV, dipole +2.68 eV and work of separation 2.25 J/m², with a bare work function of 5.21 eV for Ta₂B and Ta–O nearest across (its joined cell's furthest atom, of B, moved 1.07 Å)", "in the same DFT with Ta₂B ending in B₂, Ta₄ at 1.2 Å, B₂ at 2.4 Å, which ranks 0.51 J/m² behind: electron barrier 1.85 eV, hole barrier 3.00 eV, dipole +2.56 eV and work of separation 2.03 J/m², with a bare work function of 5.47 eV for Ta₂B and Ta–O nearest across (its joined cell's furthest atom, of B, moved 0.85 Å)"], "bonding": "shortest distance across 2.12 Å (Ta–O, the film's atom first); contacts within 1.17 times their covalent radii and 0.7 Å of both atoms' shortest: Ta–O 11.7 per nm² at 2.12–2.13 Å, B–Zr 2.9 per nm² at 2.66 Å", "structure": {"cell_A": [[4.14, 4.14, 0.0], [-4.14, 4.14, 0.0], [0.0, 0.0, 44.8]], "symbols": "Sr O Zr O O Sr O Zr O O Sr O Zr O O Sr O Zr O O Sr O Zr O O Sr O Zr O O Sr O Zr O O Sr O Zr O O Sr O Zr O O Sr O Zr O O B B Ta Ta Ta Ta B B Ta Ta Ta Ta B B Ta Ta Ta Ta B B Ta Ta Ta Ta B B Ta Ta Ta Ta", "substrate_atoms": 50, "positions_from_the_learned_potential_A": [[-4.13, 4.15, 7.21], [2.05, 2.05, 6.9], [-2.07, 6.21, 8.92], [-0.0, 2.06, 8.98], [-2.07, 4.14, 8.98], [-0.0, 8.28, 11.11], [-2.07, 6.21, 11.05], [2.07, 2.07, 13.11], [0.0, 2.07, 13.11], [-2.07, 4.14, 13.11], [0.0, 0.0, 15.18], [2.07, 2.07, 15.18], [2.07, 2.07, 17.25], [0.0, 2.07, 17.25], [-2.07, 4.14, 17.25], [0.0, 0.0, 19.32], [2.07, 2.07, 19.32], [2.07, 2.07, 21.35], [-0.0, 2.52, 21.39], [-2.53, 4.14, 21.39], [-0.0, 0.0, 23.42], [-2.06, 6.21, 23.42], [2.07, 2.08, 25.48], [0.0, 1.52, 25.56], [-1.52, 4.14, 25.56], [0.01, 4.15, 7.21], [2.05, 6.19, 6.9], [2.07, 6.21, 8.92], [-0.0, 6.2, 8.98], [2.07, 4.14, 8.98], [-0.0, 4.14, 11.11], [2.07, 6.21, 11.05], [2.07, 6.21, 13.11], [0.0, 6.21, 13.11], [2.07, 4.14, 13.11], [0.0, 4.14, 15.18], [2.07, 6.21, 15.18], [2.07, 6.21, 17.25], [0.0, 6.21, 17.25], [2.07, 4.14, 17.25], [0.0, 4.14, 19.32], [2.07, 6.21, 19.32], [-2.07, 2.07, 21.38], [0.0, 5.76, 21.39], [2.53, 4.14, 21.39], [-0.0, 4.14, 23.41], [-2.06, 2.07, 23.47], [-2.07, 2.07, 25.59], [-0.0, 6.77, 25.56], [1.51, 4.14, 25.56], [2.07, 2.07, 37.9], [-2.07, 2.07, 37.9], [-0.0, 1.41, 37.28], [-0.0, 6.87, 37.28], [-1.41, 4.14, 37.28], [1.41, 4.14, 37.28], [-2.07, 2.07, 36.09], [2.07, 2.07, 36.08], [0.0, 5.53, 34.87], [-0.0, 2.76, 34.87], [2.75, 4.14, 34.87], [-2.76, 4.14, 34.87], [2.07, 2.07, 33.64], [-2.07, 2.07, 33.64], [0.02, 1.38, 32.47], [-0.02, 6.91, 32.47], [-1.38, 4.16, 32.46], [1.37, 4.12, 32.47], [-2.07, 2.07, 31.41], [2.07, 2.07, 31.06], [0.07, 5.53, 30.06], [-0.07, 2.76, 30.06], [2.76, 4.21, 30.06], [-2.76, 4.08, 30.06], [2.07, 2.07, 29.08], [-2.07, 2.07, 28.51], [0.09, 1.39, 27.66], [-0.09, 6.89, 27.65], [-1.39, 4.23, 27.66], [1.39, 4.06, 27.66]], "relaxed_positions_A": [[-4.13, 4.15, 7.21], [2.05, 2.05, 6.9], [-2.07, 6.21, 8.92], [-0.0, 2.06, 8.98], [-2.07, 4.14, 8.98], [0.0, 8.28, 11.11], [-2.07, 6.21, 11.05], [2.07, 2.07, 13.11], [0.0, 2.07, 13.11], [-2.07, 4.14, 13.11], [0.0, 0.0, 15.18], [2.07, 2.07, 15.18], [2.07, 2.07, 17.25], [0.0, 2.07, 17.25], [-2.07, 4.14, 17.25], [0.0, 0.0, 19.32], [2.07, 2.07, 19.32], [2.07, 2.07, 21.35], [0.0, 2.52, 21.39], [-2.52, 4.14, 21.38], [-0.0, 0.0, 23.43], [-2.07, 6.21, 23.41], [2.07, 2.07, 25.43], [0.02, 1.52, 25.56], [-1.52, 4.16, 25.56], [0.01, 4.15, 7.21], [2.05, 6.19, 6.9], [2.07, 6.21, 8.92], [-0.0, 6.2, 8.98], [2.07, 4.14, 8.98], [0.0, 4.14, 11.11], [2.07, 6.21, 11.05], [2.07, 6.21, 13.11], [0.0, 6.21, 13.11], [2.07, 4.14, 13.11], [0.0, 4.14, 15.18], [2.07, 6.21, 15.18], [2.07, 6.21, 17.25], [0.0, 6.21, 17.25], [2.07, 4.14, 17.25], [0.0, 4.14, 19.32], [2.07, 6.21, 19.32], [-2.07, 2.07, 21.42], [-0.0, 5.76, 21.38], [2.52, 4.14, 21.38], [-0.0, 4.14, 23.43], [-2.07, 2.07, 23.49], [-2.07, 2.07, 25.69], [-0.02, 6.77, 25.56], [1.51, 4.12, 25.56], [2.07, 2.07, 37.95], [-2.07, 2.07, 37.95], [-0.0, 1.41, 37.33], [-0.0, 6.87, 37.33], [-1.41, 4.14, 37.33], [1.41, 4.14, 37.33], [-2.07, 2.07, 36.14], [2.07, 2.07, 36.13], [-0.0, 5.53, 34.92], [-0.0, 2.76, 34.92], [2.75, 4.14, 34.92], [-2.76, 4.14, 34.92], [2.07, 2.07, 33.69], [-2.07, 2.07, 33.69], [0.02, 1.37, 32.52], [-0.02, 6.91, 32.52], [-1.37, 4.16, 32.52], [1.37, 4.12, 32.52], [-2.07, 2.07, 31.44], [2.07, 2.07, 31.12], [0.07, 5.52, 30.12], [-0.07, 2.76, 30.12], [2.76, 4.21, 30.12], [-2.76, 4.07, 30.12], [2.07, 2.07, 29.15], [-2.07, 2.07, 28.35], [0.14, 1.38, 27.68], [-0.15, 6.91, 27.68], [-1.38, 4.29, 27.68], [1.37, 4.0, 27.68]], "largest_force_eV_per_A": 0.056}, "run_times": ["structure search with the learned potential PET-MAD and D3 (80 atoms): 168 s on 16 vCPUs (AMD EPYC).", "r²SCAN+rVV10 potentials and edges of a bulk crystal in our DFT code (5 atoms): 4 s on 16 vCPUs (AMD EPYC).", "HSE06 band edges of a bulk crystal in our DFT code (5 atoms): 7 s on 16 vCPUs (AMD EPYC).", "r²SCAN+rVV10 relaxation of a slab in our DFT code, 7 runs (30 to 80 atoms): 62 to 718 s each on 16 vCPUs (Intel Xeon).", "r²SCAN+rVV10 single point of a slab in our DFT code, 7 runs (30 to 80 atoms): 35 to 523 s each on 16 vCPUs (Intel Xeon)."]}